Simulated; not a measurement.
{"formula": "Au3TaSe4", "space_group": "P-43m", "property": "effective masses", "method": {"name": "r²SCAN+rVV10 without spin–orbit coupling or phonons, as the bare bands' conductivity masses, averaged over each edge's carriers at 300 K", "program": "The DFT code and BoltzTraP2 26.3.1"}, "notes": ["The distance to the next band is the least at one k-point, among the states within 0.1 eV of the edge.", "Spin–orbit coupling splits a degenerate valence top, and in our tests on nine cubic crystals made the holes' density-of-states mass 1.8 times lighter."], "caution": "Some of these results are doubtful; see the notes after them.", "values": {"electron_mass_mₑ": 0.21, "electron_density_of_states_mass_mₑ": 0.2, "effective_density_of_conduction_states_at_300_K_per_cm3": 2.2e+18, "conduction_bottom_at": "Γ", "distance_to_the_next_conduction_band_eV": 1.3, "hole_mass_mₑ": 0.58, "hole_density_of_states_mass_mₑ": 1.2, "effective_density_of_valence_states_at_300_K_per_cm3": 3.5e+19, "valence_top_at": "R", "distance_to_the_next_valence_band_eV": 0.0}, "structure": {"cell": {"a": 6.012}, "sites": [["Au", "3c", 0, 0.5, 0.5], ["Ta", "1b", 0.5, 0.5, 0.5], ["Se", "4e", 0.259, 0.259, 0.259]], "relaxed_in": "r²SCAN+rVV10", "starting_structure": "a guess, made by putting other elements into another crystal's structure, and relaxing or resizing it with learned potentials"}, "ground_state": {"method": "r²SCAN+rVV10", "program": "dft", "energy_above_hull_meV_per_atom": 112, "magnetic_order": "none"}, "notes_on_the_results": {"notes": ["Three bands meet at the valence top, to within 5 meV.", "The gap of these bands, 0.66 eV, is well under HSE06's with spin–orbit coupling, 1.29, so a light band's mass is probably too light.", "The remaining notes are on the crystal's structure and ground state.", "At its size, the gap in r²SCAN+rVV10 is typically 20 to 40% too narrow, by our tests, and can be under half the real one."], "on_the_method": {"known_error": "These bands' gap is far from HSE06's, which our tests don't cover, and a light band's mass can then be off by a factor of two or more."}}, "run_times": {"this_property": ["r²SCAN+rVV10 single point with band energies, 2 runs (8 atoms, 5×5×5 k-mesh): 15 s (bands at 19 k-points) and 21 s (bands at 62 k-points) on 4 vCPUs (AMD EPYC).", "r²SCAN+rVV10 single point with band energies, 4 runs (8 atoms, 5×5×5 k-mesh): from 10 s (bands at 90 k-points) to 17 s (bands at 320 k-points) on 16 vCPUs (AMD EPYC), summing to 52 s.", "BoltzTraP2, band interpolation and Boltzmann transport (8 atoms, 4 bands, 223 irreducible k-points): 8 s on 4 vCPUs (AMD EPYC).", "Together these used 17 vCPU-minutes."]}}